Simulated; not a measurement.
{"title": "Ordered monolayers of R–COOH (R = octyl) on bare TiN(100)", "method": "Plane-wave PAW DFT in VASP 6.6.1, at 0 K with no vibrations. rev-vdW-DF2 relaxed the structures, and r²SCAN+rVV10, optB88-vdW and BEEF-vdW are single points on those. The three vdW-DFs use VASP's recommended PAW datasets at 500 eV, and r²SCAN+rVV10 harder ones at 600 eV. The single points have real-space projectors, a dipole correction and on a metal a finer mesh of k-points than the relaxations. Smearing is Gaussian, of 0.15 eV on a metal and otherwise 0.03, and energies are extrapolated to none. At each density, rigid molecules with extended chains were packed from random starts, the learned potential PET-MAD-S with D3 relaxed and varied the best of those, and DFT relaxed the lowest few. The free molecule is the lowest of up to four conformers, with its chain extended.", "known_errors": "This kind of calculation missed our marks against measured monolayers, each of which was compared at its measured density, or else at the one with the lowest energy per molecule. For 33 layers the change of work function was off by 0.5 to 0.6 eV (69 to 87%, by the functional), mostly too negative, which is about as poor as guessing one value. Only 8 of those were measured from a clean face, and there rev-vdW-DF2 was off by 0.4 eV (56%). The tilts of 22 were off by 23° (109%), mostly too large. The thicknesses of 13 were off by 18%, and the densities of 18 by 19%, both mostly too small. The energies are unchecked. A second, harder search of 55 random layers found a packing over 0.1 eV lower for 3 of them, by up to 0.3 eV (16%). It moved their changes of work function, which depend strongly on the packing, by about 0.14 eV (12%) on average, and by up to 1.6 eV. Finer k-points moved 16 layers' energies by at most 0.02 eV (0.3% on average). The layer is a perfect crystal with at most three molecules in its cell, on a flat face. So small a cell can space the heads unevenly, which overstates a layer's crowding. A real layer has disordered chains, domains and pinholes, and may rebuild the face, as thiolates do on Cu, Ag and Au by binding adatoms. The search started from the stated form of the head, with acidic protons free to move, so another form may be lower. No barrier to forming the layer, or to its falling apart, was calculated. The energies leave out the entropy that a gas loses on binding, and any solvent, so they don't by themselves say which density forms. ", "face": {"name": "bare TiN(100)", "made": "The slab was cut from the bulk crystal, with 4 atomic layers. The lowest 2 are held at the bulk's places. It keeps the lattice constants of r²SCAN+rVV10, and was relaxed again in each layer's own cell."}, "molecule": {"formula": "C₉H₁₈O₂", "smiles": "OC(=O)CCCCCCCC", "R": "octyl"}, "equation": "R–COOH → RCOO* + ½ H₂", "notation": "* marks what is on the face, and a negative energy is downhill from the clean face and the gas. A tilt is from the face's normal, and the thickness runs from the clean face's highest atom to each molecule's highest, both other than H, and is averaged over the cell's molecules. The change of work function is that of the vacuum level over the face, against that under the slab.", "layers": [{"molecules_per_nm²": 4.48, "area_per_molecule_Å²": 22.3, "molecules_in_the_cell": 2, "k_points": "4×10", "energy_of_the_equation_per_molecule_eV": {"rev-vdW-DF2": -2.9, "r²SCAN+rVV10": -3.15, "optB88-vdW": -3.34, "BEEF-vdW": -2.63}, "energy_per_area_in_rev-vdW-DF2_eV_per_nm²": -13.0, "change_of_work_function_eV": {"rev-vdW-DF2": 0.1, "r²SCAN+rVV10": 0.21, "optB88-vdW": 0.15, "BEEF-vdW": 0.24}, "work_function_of_the_clean_slab_eV": {"rev-vdW-DF2": 3.19, "r²SCAN+rVV10": 2.79, "optB88-vdW": 3.18, "BEEF-vdW": 3.14}, "tilt_of_each_tail_degrees": [39, 35], "thickness_Å": 10.9, "gauche_bonds_within_the_cell's_tails": 0, "each_molecule's_bonds_to_the_face_Å": ["O–Ti 2.07, O–Ti 2.08", "O–Ti 2.06, O–Ti 2.08"], "packings_relaxed_with_the_potential": 80, "DFT's_other_packings_above_it_eV_per_molecule": [0.0, 0.02]}, {"molecules_per_nm²": 3.74, "area_per_molecule_Å²": 26.8, "molecules_in_the_cell": 1, "k_points": "7×10", "energy_of_the_equation_per_molecule_eV": {"rev-vdW-DF2": -2.88, "r²SCAN+rVV10": -3.14, "optB88-vdW": -3.31, "BEEF-vdW": -2.63}, "energy_per_area_in_rev-vdW-DF2_eV_per_nm²": -10.7, "change_of_work_function_eV": {"rev-vdW-DF2": 0.15, "r²SCAN+rVV10": 0.26, "optB88-vdW": 0.19, "BEEF-vdW": 0.28}, "work_function_of_the_clean_slab_eV": {"rev-vdW-DF2": 3.2, "r²SCAN+rVV10": 2.79, "optB88-vdW": 3.2, "BEEF-vdW": 3.15}, "tilt_of_each_tail_degrees": [49], "thickness_Å": 9.5, "gauche_bonds_within_the_cell's_tails": 0, "each_molecule's_bonds_to_the_face_Å": ["O–Ti 2.08, O–Ti 2.08"], "packings_relaxed_with_the_potential": 75, "DFT's_other_packings_above_it_eV_per_molecule": [0.0, 0.06]}, {"molecules_per_nm²": 3.2, "area_per_molecule_Å²": 31.2, "molecules_in_the_cell": 2, "k_points": "5×6", "energy_of_the_equation_per_molecule_eV": {"rev-vdW-DF2": -2.75, "r²SCAN+rVV10": -3.01, "optB88-vdW": -3.16, "BEEF-vdW": -2.5}, "energy_per_area_in_rev-vdW-DF2_eV_per_nm²": -8.8, "change_of_work_function_eV": {"rev-vdW-DF2": 0.16, "r²SCAN+rVV10": 0.26, "optB88-vdW": 0.21, "BEEF-vdW": 0.28}, "work_function_of_the_clean_slab_eV": {"rev-vdW-DF2": 3.19, "r²SCAN+rVV10": 2.79, "optB88-vdW": 3.19, "BEEF-vdW": 3.15}, "tilt_of_each_tail_degrees": [55, 58], "thickness_Å": 8.9, "gauche_bonds_within_the_cell's_tails": 0, "each_molecule's_bonds_to_the_face_Å": ["O–Ti 2.07, O–Ti 2.08", "O–Ti 2.08, O–Ti 2.09"], "packings_relaxed_with_the_potential": 80, "DFT's_other_packings_above_it_eV_per_molecule": [0.01, 0.03]}], "between_the_densities": {"molecules_per_nm²_with_the_lowest_energy_per_molecule": {"rev-vdW-DF2": 4.48, "r²SCAN+rVV10": 4.48, "optB88-vdW": 4.48, "BEEF-vdW": 4.48}, "one_density_is_within_0.05_eV_of_the_lowest_in_every_method": true, "energy_of_each_added_molecule_eV": {"from 3.20 to 3.74 per nm²": {"rev-vdW-DF2": -3.6, "r²SCAN+rVV10": -3.9, "optB88-vdW": -4.2, "BEEF-vdW": -3.4}, "from 3.74 to 4.48 per nm²": {"rev-vdW-DF2": -3.0, "r²SCAN+rVV10": -3.2, "optB88-vdW": -3.5, "BEEF-vdW": -2.6}}, "note": "An added molecule's energy is a small difference between two layers, which magnifies their errors several times."}, "structure_of_one_layer": {"molecules_per_nm²": 4.48, "cell_Å": [[-0.0, 10.77, 0.0], [-4.142, -0.828, 0.0], [0.0, 0.0, 36.0]], "atoms_Å": ["Ti -0.41 2.07 1.00 held", "N -2.49 1.66 1.00 held", "Ti -2.49 1.66 3.11 held", "N -0.41 2.07 3.11 held", "Ti -0.42 2.07 5.24", "N -2.49 1.66 5.24", "Ti -2.50 1.65 7.23", "N -2.92 3.70 7.30", "Ti -2.90 3.73 1.00 held", "N -0.83 4.14 1.00 held", "Ti -0.83 4.14 3.11 held", "N -2.90 3.73 3.11 held", "Ti -2.91 3.74 5.22", "N -0.83 4.14 5.26", "Ti -0.84 4.14 7.37", "N -1.22 6.23 7.31", "Ti -3.73 7.87 1.00 held", "N -1.66 8.28 1.00 held", "Ti -1.66 8.28 3.11 held", "N -3.73 7.87 3.11 held", "Ti -3.72 7.87 5.23", "N -1.65 8.28 5.26", "Ti -1.64 8.29 7.37", "N -2.10 -0.40 7.30", "Ti -2.07 -0.41 1.00 held", "N 0.00 0.00 1.00 held", "Ti 0.00 0.00 3.11 held", "N -2.07 -0.41 3.11 held", "Ti -2.07 -0.43 5.22", "N -0.00 -0.00 5.26", "Ti -0.01 0.00 7.37", "N -0.43 2.07 7.37", "Ti -1.24 6.21 1.00 held", "N -3.31 5.80 1.00 held", "Ti -3.31 5.80 3.11 held", "N -1.24 6.21 3.11 held", "Ti -1.24 6.22 5.23", "N -3.31 5.80 5.26", "Ti -3.29 5.80 7.37", "N -3.70 7.87 7.31", "O -3.01 5.58 9.41", "C -2.13 4.87 10.00", "O -1.16 4.26 9.42", "C -2.25 4.70 11.49", "C -2.53 3.24 11.89", "C -2.82 3.14 13.39", "C -3.09 1.73 13.91", "C -3.48 1.73 15.39", "C -3.72 0.34 15.99", "C -4.15 0.39 17.45", "C -4.36 -0.99 18.07", "H -1.30 5.04 11.96", "H -3.06 5.35 11.85", "H -3.39 2.86 11.31", "H -1.66 2.61 11.62", "H -3.70 3.78 13.62", "H -1.98 3.58 13.96", "H -2.20 1.10 13.75", "H -3.90 1.26 13.31", "H -2.68 2.24 15.97", "H -4.39 2.35 15.52", "H -4.49 -0.19 15.39", "H -2.80 -0.26 15.89", "H -3.39 0.95 18.04", "H -5.08 0.99 17.53", "H -3.43 -1.57 18.07", "H -5.12 -1.56 17.50", "H -4.72 -0.92 19.11", "O -0.25 10.53 9.42", "C -0.90 9.59 10.00", "O -1.45 8.60 9.40", "C -1.08 9.68 11.50", "C -1.37 8.34 12.18", "C -1.63 8.47 13.68", "C -1.88 7.11 14.34", "C -2.20 7.19 15.83", "C -2.44 5.81 16.46", "C -2.80 5.86 17.94", "C -3.01 4.47 18.54", "H -0.19 10.17 11.93", "H -1.92 10.38 11.66", "H -2.23 7.87 11.68", "H -0.52 7.66 12.00", "H -2.50 9.13 13.84", "H -0.77 8.97 14.17", "H -0.99 6.47 14.19", "H -2.71 6.61 13.82", "H -1.38 7.70 16.37", "H -3.10 7.82 15.98", "H -3.24 5.29 15.90", "H -1.53 5.19 16.32", "H -2.01 6.39 18.50", "H -3.72 6.46 18.07", "H -2.09 3.87 18.48", "H -3.80 3.92 17.99", "H -3.31 4.52 19.60"]}, "run_times": ["rev-vdW-DF2 relaxation of a molecule in VASP, with the learned potential PET-MAD-S choosing the steps, 2 runs (29 atoms): 282 to 550 s each on 32 vCPUs (AMD EPYC, Intel Xeon).", "single points of a molecule in VASP, in rev-vdW-DF2, optB88-vdW, BEEF-vdW (29 atoms): 417 s on 32 vCPUs (AMD EPYC).", "single points of a molecule in VASP, in r²SCAN+rVV10 (29 atoms): 352 s on 32 vCPUs (AMD EPYC).", "rev-vdW-DF2 relaxation of a molecule in VASP, with the learned potential PET-MAD-S choosing the steps (2 atoms): 160 s on 8 vCPUs (AMD EPYC).", "single points of a molecule in VASP, in rev-vdW-DF2, optB88-vdW, BEEF-vdW (2 atoms): 206 s on 8 vCPUs (AMD EPYC).", "single points of a molecule in VASP, in r²SCAN+rVV10 (2 atoms): 183 s on 8 vCPUs (AMD EPYC).", "search over packings with the learned potential PET-MAD-S and D3, 2 runs (96 to 112 atoms): 568 to 593 s each on 32 vCPUs (Intel Xeon).", "rev-vdW-DF2 relaxation in VASP, with the learned potential PET-MAD-S choosing the steps, 11 runs (52 to 112 atoms): 852 to 4,998 s each on 32 vCPUs (AMD EPYC, Intel Xeon).", "rev-vdW-DF2 relaxation in VASP, with the learned potential PET-MAD-S choosing the steps, 5 runs (24 to 40 atoms): 1,041 to 2,972 s each on 16 vCPUs (AMD EPYC, Intel Xeon).", "single points in VASP, in rev-vdW-DF2, optB88-vdW, BEEF-vdW, 5 runs (52 to 112 atoms): 1,406 to 4,377 s each on 32 vCPUs (AMD EPYC, Intel Xeon).", "single points in VASP, in rev-vdW-DF2, optB88-vdW, BEEF-vdW, 3 runs (24 to 40 atoms): 2,056 to 4,457 s each on 16 vCPUs (AMD EPYC).", "single points in VASP, in r²SCAN+rVV10, 6 runs (24 to 112 atoms): 2,449 to 13,487 s each on 32 vCPUs (AMD EPYC).", "single points in VASP, in rev-vdW-DF2, with spin, 3 runs (52 to 112 atoms): 1,108 to 2,638 s each on 32 vCPUs (AMD EPYC).", "search over packings with the learned potential PET-MAD-S and D3 (52 atoms): 184 s on 16 vCPUs (Intel Xeon)."]}